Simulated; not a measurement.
{"formula": "HfZrIr6", "space_group": "P4/mmm", "property": "orbital make-up of the electronic states", "method": {"name": "r²SCAN, with Löwdin's projections of the states", "program": "our DFT code", "known_error": "In our tests on 61 crystals, our DFT code and VASP agreed within 0.05 eV on a centre and 1 point on a share nine times in ten, but another choice of orbitals often changes a share by 10 to 60% of itself, and typically moves a centre by 0.1 eV, or by 0.3 for an early metal's d and 0.7 for a metal's p."}, "notes": ["Our DFT code projects the states on free atoms' orbitals, made orthogonal by Löwdin's method, and our own script averages over energy, so counts and shares are approximate.", "A shell's centre is the mean energy of the middle 80% of its filled states, over all its element's atoms, and its marks are the means around their 10% and 90% points. Its count includes its share of the bonds, so a formally empty shell has one too.", "Energies are from the Fermi level, and states are counted down to −12 eV, or −17 for Hf 5d and Zr 4d. A shell may have gaps between its marks, so its centre is a mean and needn't be a level. Weight in a distant band can pull a mark far out, and the centre too.", "Densities of states are of both spins, and are converged to about 5%, except beside narrow peaks and in dips. Those at the Fermi level are averaged over about 0.1 eV, so beside a steep edge they take in its tail.", "The rest of the states lies in shells that aren't named, such as most elements' outer s, or in no orbital, as between the atoms. Most metals' empty p shells aren't projected on, so their neighbours' counts and shares take in part of that weight.", "These states are calculated without spin–orbit coupling, which would split Hf 5d and Ir 5d."], "values": {"filled_shells": {"Hf 5d": {"electrons_per_atom": 3.1, "centre_eV": -3.32, "lower_mark_eV": -6.0, "upper_mark_eV": -0.6}, "Zr 4d": {"electrons_per_atom": 3.1, "centre_eV": -3.19, "lower_mark_eV": -5.9, "upper_mark_eV": -0.6}, "Ir 5d": {"electrons_per_atom": 7.9, "centre_eV": -3.02, "lower_mark_eV": -5.5, "upper_mark_eV": -0.8}}, "states_at_the_fermi_level_per_eV_per_atom": 0.65, "mean_states_per_eV_per_atom_in_ranges_from_the_fermi_level": {"−1.5 to 0 eV": 1.11, "−0.3 to 0 eV": 0.87, "0 to 0.3 eV": 0.52, "0 to 1.5 eV": 0.43}, "shares_at_the_fermi_level_percent": {"Ir 5d": 73, "Hf 5d": 7, "Zr 4d": 5, "the rest": 15}, "states_at_the_fermi_level_per_eV_per_atom_of_its_element": {"Hf 5d": 0.35, "Zr 4d": 0.27, "Ir 5d": 0.63}}, "structure": {"cell": {"a": 5.585, "c": 3.949}, "sites": [["Hf", "1a", 0, 0, 0], ["Zr", "1c", 0.5, 0.5, 0], ["Ir", "2f", 0, 0.5, 0], ["Ir", "4k", 0.2489, 0.2489, 0.5]], "relaxed_in": "r²SCAN", "starting_structure": "a guess, made by putting other elements into another crystal's structure, and relaxing or resizing it with learned potentials"}, "ground_state": {"method": "r²SCAN", "program": "our DFT code", "energy_above_hull_meV_per_atom": 1, "magnetic_order": "none"}, "notes_on_the_results": {"notes": ["Within 1.5 eV of the Fermi level the density of states, per eV and atom and averaged over about 0.1 eV, is highest (1.58) at −1.10 eV. Within 1.5 eV of the Fermi level it is lowest (0.30) at +0.60 eV."]}, "run_times": {"this_property": ["Our DFT code, r²SCAN single point with density of states (8 atoms, 441 k-points, 2,448-point k-mesh for the density of states): 15 s on 16 vCPUs (AMD EPYC)."]}}